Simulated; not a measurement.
{"series": "Light impurities in Ta₂C, at Ta vacancies", "what_changes": "the guest", "about": "These values are gathered from the members' own records, and the series may have further members that aren't given here. A pair of members is compared in the methods that have both. The methods disagree on it if two put it in opposite orders, each by more than any stated margin, and it's otherwise too close to tell if one is within that margin. Signs are counted likewise. A percentage is null where the mean size is within the margin. Agreement between methods doesn't show that they're right.", "quantities": [{"quantity": "the static solution energy from the guest's element, with the removed atom going to its own pure element, in eV", "methods_and_checks": ["Calculated in VASP, in an ideal crystal, at r²SCAN's structures, which began from learned potentials' searches. The other methods are single points. We found no sound measurement for this sort of guest and host, so these values are unchecked."], "members": [{"member": "H", "note": "The guest's element is taken as H₂ gas.", "r²SCAN": 4.31, "r²SCAN+rVV10": 4.44, "PBEsol": 4.48, "RPBE": 4.26}, {"member": "B", "note": "The guest's element is taken as α-rhombohedral B.", "r²SCAN": 4.3, "r²SCAN+rVV10": 4.4, "PBEsol": 4.37, "RPBE": 4.09}, {"member": "N", "note": "The guest's element is taken as N₂ gas. That vacancy isn't a plain one: with the guest a host atom leaves its site.", "r²SCAN": 2.97, "r²SCAN+rVV10": 3.0, "PBEsol": 2.87, "RPBE": 3.23}, {"member": "O", "note": "The guest's element is taken as O₂ gas. That vacancy isn't a plain one: with the guest a host atom leaves its site.", "r²SCAN": 1.68, "r²SCAN+rVV10": 1.72, "PBEsol": 1.7, "RPBE": 2.0}, {"member": "F", "note": "The guest's element is taken as F₂ gas.", "r²SCAN": 1.56, "r²SCAN+rVV10": 1.63, "PBEsol": 1.98, "RPBE": 1.93}, {"member": "Cl", "note": "The guest's element is taken as Cl₂ gas. This crystal has empty places, and in the lowest interstitial at least one of its atoms has left its own site, which may take a high barrier. The values assume that such an atom stays near, though it may go off altogether and leave the guest with a vacancy. By the quicker settings, the guest in the undisturbed crystal lies about 0.4 eV higher, and would have a higher solution energy, a stronger binding to vacancies and perhaps a lower barrier, by up to that much. Its own record lists a doubt.", "r²SCAN": 4.11, "r²SCAN+rVV10": 4.01, "PBEsol": 3.78, "RPBE": 4.23}], "agreement": {"margin": 0.03, "all methods": {"on_each_member's_sign": {"agree": 6, "disagree": 0}, "on_each_pair's_order": {"agree": 11, "disagree": 2, "too_close_to_tell": 2}}, "r²SCAN+rVV10 against r²SCAN": {"on_each_member's_sign": {"agree": 6, "disagree": 0}, "on_each_pair's_order": {"agree": 14, "disagree": 0, "too_close_to_tell": 1}, "mean_difference": 0.045, "mean_absolute_difference_as_percent_of_the_mean_size": 2.5, "mean_absolute_difference_in_changes_between_members_as_percent_of_their_mean_size": 6.1}, "PBEsol against r²SCAN": {"on_each_member's_sign": {"agree": 6, "disagree": 0}, "on_each_pair's_order": {"agree": 13, "disagree": 1, "too_close_to_tell": 1}, "mean_difference": 0.0417, "mean_absolute_difference_as_percent_of_the_mean_size": 5.9, "mean_absolute_difference_in_changes_between_members_as_percent_of_their_mean_size": 20.3}, "RPBE against r²SCAN": {"on_each_member's_sign": {"agree": 6, "disagree": 0}, "on_each_pair's_order": {"agree": 12, "disagree": 1, "too_close_to_tell": 2}, "mean_difference": 0.135, "mean_absolute_difference_as_percent_of_the_mean_size": 7.0, "mean_absolute_difference_in_changes_between_members_as_percent_of_their_mean_size": 18.2}}}, {"quantity": "the static binding energy of an interstitial guest to the vacancy, positive where they attract, in eV", "methods_and_checks": ["Calculated in VASP, in an ideal crystal, at r²SCAN's structures, which began from learned potentials' searches. The other methods are single points. We found no sound measurement for this sort of guest and host, so these values are unchecked."], "members": [{"member": "H", "r²SCAN": 0.88, "r²SCAN+rVV10": 0.9, "PBEsol": 0.71, "RPBE": 0.77}, {"member": "B", "r²SCAN": 1.39, "r²SCAN+rVV10": 1.48, "PBEsol": 1.21, "RPBE": 1.16}, {"member": "N", "note": "That vacancy isn't a plain one: with the guest a host atom leaves its site.", "r²SCAN": 1.26, "r²SCAN+rVV10": 1.26, "PBEsol": 1.15, "RPBE": 1.25}, {"member": "O", "note": "That vacancy isn't a plain one: with the guest a host atom leaves its site.", "r²SCAN": 1.43, "r²SCAN+rVV10": 1.48, "PBEsol": 1.54, "RPBE": 1.5}, {"member": "F", "r²SCAN": 2.85, "r²SCAN+rVV10": 2.9, "PBEsol": 2.84, "RPBE": 2.91}, {"member": "Cl", "note": "This crystal has empty places, and in the lowest interstitial at least one of its atoms has left its own site, which may take a high barrier. The values assume that such an atom stays near, though it may go off altogether and leave the guest with a vacancy. By the quicker settings, the guest in the undisturbed crystal lies about 0.4 eV higher, and would have a higher solution energy, a stronger binding to vacancies and perhaps a lower barrier, by up to that much. Its own record lists a doubt.", "r²SCAN": 5.97, "r²SCAN+rVV10": 6.07, "PBEsol": 5.54, "RPBE": 5.73}], "agreement": {"margin": 0.03, "all methods": {"on_each_member's_sign": {"agree": 6, "disagree": 0}, "on_each_pair's_order": {"agree": 13, "disagree": 1, "too_close_to_tell": 1}}, "r²SCAN+rVV10 against r²SCAN": {"on_each_member's_sign": {"agree": 6, "disagree": 0}, "on_each_pair's_order": {"agree": 14, "disagree": 0, "too_close_to_tell": 1}, "mean_difference": 0.0517, "mean_absolute_difference_as_percent_of_the_mean_size": 2.2, "mean_absolute_difference_in_changes_between_members_as_percent_of_their_mean_size": 2.3}, "PBEsol against r²SCAN": {"on_each_member's_sign": {"agree": 6, "disagree": 0}, "on_each_pair's_order": {"agree": 15, "disagree": 0}, "mean_difference": -0.132, "mean_absolute_difference_as_percent_of_the_mean_size": 7.3, "mean_absolute_difference_in_changes_between_members_as_percent_of_their_mean_size": 10.8}, "RPBE against r²SCAN": {"on_each_member's_sign": {"agree": 6, "disagree": 0}, "on_each_pair's_order": {"agree": 14, "disagree": 1}, "mean_difference": -0.0767, "mean_absolute_difference_as_percent_of_the_mean_size": 5.2, "mean_absolute_difference_in_changes_between_members_as_percent_of_their_mean_size": 8.3}}}]}